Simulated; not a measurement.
{"material": "I4₁/a BaMoO₄(101) on P-3m1 GeSb₄Te₇(0001)", "family": "junctions of semiconductors and insulators", "design": {"substrate": "GeSb4Te7", "film": "BaMoO4", "fit": 1}, "method": "Our DFT code. r²SCAN+rVV10 with PAW at 480 eV and a dipole correction, on two stoichiometric slabs that meet at one interface, in vacuum. A metal's slab is about 12 Å thick, and another's about 18 to 22 Å, or less in the densest crystals. The learned potential PET-MAD, with D3, thins the strained film, relaxes each slab's far face, and searches the placings of a few stored endings. It moves a magnetic metal, and some other magnets, only as a whole, and those thin as a usual metal does. For up to three pairs of endings, DFT then relaxes up to 6 Å on each side of the interface, with the rest of the film rigid, and the same atoms of each slab alone. The values are those of the pair with the highest work of separation less the cost of its two cuts, which is the potential's less what the bare slabs gain in DFT. Band edges are the unstrained bulk crystals' in HSE06, plus spin–orbit shifts from r²SCAN in VASP where an element is as heavy as Cu (in a magnet, only with Se, Br, Te or I). They are lined up by the atoms' potentials in each slab's middle, and followed to the interface along any field there. Where a metal's carriers enter r²SCAN's own bands, they are read just behind the relaxed atoms. The crystals were relaxed once beforehand in VASP's r²SCAN+rVV10, and PET-MAD ranked their faces.", "check_against_measurements": {"summary": "The valence offsets were compared with published measurements on 103 pairs, whatever face was measured, and the conduction offsets on 40, many of them derived from measured gaps. They were 0.91 and 0.93 eV off (root mean square). Half of the valence offsets were within 0.38 eV, but 19 missed by over 1 eV, and the worst by 3.9 eV. Sorted afterwards, those with a face that is said to be made neutral by a partly filled plane, or with a warning of a field, did no better than predicting no change, and those with a gap of over 6 eV were about 1.2 eV off. The work and the dipole are unchecked. About a fifth of the library was added after this comparison: most of its magnets, ordered alloys and semimetals, every crystal of over 24 atoms, and those with Pr, Nd or a noble gas.", "properties": {"valence offset": {"bar": "missed, with a mean error in a change of 0.92 eV, against a bar of 0.35 and 1.76 for predicting no change", "least_change_taken_as_resolved": "0.95 eV"}, "conduction offset": {"bar": "missed, with a mean error in a change of 0.70 eV, against a bar of 0.35 and 1.42 for predicting no change", "least_change_taken_as_resolved": "0.95 eV"}}}, "known_limit": "Our DFT code often warns that a k-mesh, which is shifted off Γ, lacks the crystal's symmetry. For 107 bulk crystals with that warning, the HSE06 gaps were within 0.1 eV of VASP's. Its effect on the slabs is untested.", "no_result": "The electrons did not reach self-consistency.", "run_times": ["r²SCAN+rVV10 potentials and edges of a bulk crystal in our DFT code, 2 runs (12 atoms): 6 to 17 s each on 16 vCPUs (AMD EPYC).", "HSE06 band edges of a bulk crystal in our DFT code, 2 runs (12 atoms): 9 to 36 s each on 16 vCPUs (AMD EPYC).", "structure search with the learned potential PET-MAD and D3 (156 atoms): 231 s on 16 vCPUs (AMD EPYC)."]}